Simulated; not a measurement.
{"series": "Local modes of Mg_Al–H_i in rhombohedral LaAlO₃, by charge", "what_changes": "the charge", "about": "These values are gathered from the members' own records, and the series may have further members that aren't given here. A pair of members is compared in the methods that have both. The methods disagree on it if two put it in opposite orders, each by more than any stated margin, and it's otherwise too close to tell if one is within that margin. Signs are counted likewise. A percentage is null where the mean size is within the margin. Agreement between methods doesn't show that they're right.", "quantities": [{"quantity": "the harmonic wavenumber of the highest local vibrational mode of the defect's light atoms and their neighbours, in cm⁻¹", "methods_and_checks": ["Plane-wave PAW DFT in VASP, by finite displacements, in cells of 64 to 224 sites. Each method relaxes the defect itself, on one fixed lattice. A mode counts as local only outside the host's phonon bands, so a defect with none may still vibrate faster than one whose mode lies in a gap between them. Another method's value is for the mode that is highest in r²SCAN, though it may not be that method's own highest. It's r²SCAN's value times their ratio, which may be from a smaller cell or fewer k-points. A small v is a vacancy. For modes of H, r²SCAN passed a check against 43 measured lines, mostly stretches, in Si, Ge, III–V and II–VI compounds and oxides. Taking the anharmonic fundamental where one is given, it was 3.3% off on average and 12% at worst, and its changes between defects in one host were 15% off, with the right sign in all 61 that were over 3%. Ten of those stretches have only a harmonic value, which was 5% too high on average. With the same anharmonic shifts, HSE06 was about 4% off (mostly too high), PBEsol 6% (mostly too low) and RPBE 3%."], "members": [{"member": "-2", "note": "In r²SCAN it lies 141% above the host's phonon bands. The light atom with the largest share is H (99%), which is nearest to La at 2.00 Å and La at 2.00 Å. It's sensitive to the cell's size.", "r²SCAN": 1846.0, "PBEsol": 1789.0, "RPBE": 1822.0}, {"member": "0", "note": "In r²SCAN it lies 311% above the host's phonon bands. The light atom with the largest share is H (93%), which is nearest to O at 0.99 Å and Mg at 1.89 Å. It's sensitive to the cell's size.", "r²SCAN": 3150.0, "PBEsol": 2845.0, "RPBE": 3053.0}], "agreement": {"margin": 10.0, "all methods": {"on_each_member's_sign": {"agree": 2, "disagree": 0}, "on_each_pair's_order": {"agree": 1, "disagree": 0}}, "PBEsol against r²SCAN": {"on_each_member's_sign": {"agree": 2, "disagree": 0}, "on_each_pair's_order": {"agree": 1, "disagree": 0}, "mean_difference": -181.0, "mean_absolute_difference_as_percent_of_the_mean_size": 7.2, "mean_absolute_difference_in_changes_between_members_as_percent_of_their_mean_size": 19.0}, "RPBE against r²SCAN": {"on_each_member's_sign": {"agree": 2, "disagree": 0}, "on_each_pair's_order": {"agree": 1, "disagree": 0}, "mean_difference": -60.5, "mean_absolute_difference_as_percent_of_the_mean_size": 2.4, "mean_absolute_difference_in_changes_between_members_as_percent_of_their_mean_size": 5.6}}}]}